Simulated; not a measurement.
{"material": "amorphous As₄₆S₅₄", "family": "chalcogenide glasses", "design": {"Ge": 0, "As": 46, "Sb": 0, "Si": 0, "Ga": 0, "chalcogens": {"S": 100}}, "nominal_atomic_percent": {"As": 46, "S": 54.0}, "method": "One small cell of this glass, which a learned potential quenched from the melt. r²SCAN-D3 in the DFT code relaxed the atoms without spin, in a cell whose volume the potential had set, and HSE06 was run on the result. A gap lies between a cell's highest filled and lowest empty levels at Γ. The gap without tail states leaves about four orbitals per hundred atoms out of each band. The formation energy is from the elements' crystals, with no correction. The quench is many orders of magnitude faster than any real melt's, and the glass has no hydrogen or pores, so a deposited film may be denser or lighter. This composition may crystallise or unmix when it is really melted. In tests r²SCAN-D3 lowered the potential's resting cells by 20 to 75 meV/atom, so the potential's structures are approximate.", "check_against_measurements": "None of these values has been checked against measurements.", "atoms_in_the_cell": {"As": 36, "S": 42}, "shows_crystalline_order": false, "formation_energy_ev_per_atom": -0.053, "r2scan_gap_ev": 1.666, "r2scan_gap_without_tail_states_ev": 1.999, "hse06_gap_ev": 2.212, "hse06_gap_without_tail_states_ev": 2.562, "relaxation": {"converged": true, "steps": 13, "energy_change_ev": -1.464, "largest_force_left_ev_per_angstrom": 0.038}, "structure_from_the_learned_potential": {"cubic_cell_side_angstrom": 12.931, "positions_angstrom": {"As": [[7.61, 10.654, 12.62], [2.729, 2.446, 0.167], [7.112, 5.417, 2.927], [9.516, 8.507, 1.686], [5.22, 10.596, 9.761], [10.753, 3.359, 12.009], [7.183, 3.176, 5.118], [2.119, 12.544, 4.91], [0.339, 1.259, 7.282], [12.695, 5.906, 8.1], [7.977, 10.26, 4.095], [12.051, 9.442, 8.392], [9.001, 4.933, 11.062], [0.56, 3.017, 2.386], [4.874, 3.896, 7.792], [4.249, 7.206, 6.115], [5.749, 6.296, 12.015], [8.346, 10.112, 9.014], [11.357, 0.486, 0.732], [4.747, 10.472, 5.385], [5.087, 4.274, 1.872], [11.249, 11.825, 3.742], [9.831, 6.057, 1.25], [10.431, 2.19, 5.463], [0.639, 10.825, 1.452], [3.76, 1.23, 9.932], [2.733, 8.654, 12.659], [5.381, 2.812, 11.068], [10.396, 8.06, 7.019], [2.569, 6.13, 3.65], [7.112, 12.275, 9.449], [10.692, 5.63, 4.564], [3.927, 4.888, 11.001], [12.763, 9.475, 12.343], [1.464, 11.879, 7.275], [4.695, 12.412, 7.009]], "S": [[1.121, 4.038, 0.425], [6.719, 5.389, 5.152], [9.158, 9.874, 11.097], [8.282, 3.474, 3.13], [3.427, 9.243, 6.756], [2.28, 6.098, 5.904], [4.03, 0.821, 5.312], [12.797, 10.511, 6.502], [3.602, 4.089, 3.575], [11.058, 0.905, 7.254], [7.463, 8.647, 0.749], [0.681, 1.348, 5.04], [7.353, 4.774, 12.701], [10.392, 6.479, 12.023], [9.761, 10.97, 5.269], [0.199, 4.872, 10.105], [12.277, 9.878, 3.045], [11.953, 3.934, 5.429], [11.723, 5.893, 2.51], [6.751, 9.538, 5.879], [3.035, 2.695, 8.389], [9.872, 1.284, 12.097], [8.756, 8.121, 3.768], [0.778, 7.491, 12.865], [9.878, 12.17, 1.974], [1.934, 1.372, 11.257], [4.311, 7.566, 3.869], [4.3, 5.768, 8.964], [6.881, 12.888, 7.274], [6.501, 8.817, 9.234], [11.312, 2.311, 2.094], [11.91, 7.326, 5.477], [1.741, 1.176, 1.788], [0.705, 7.872, 8.74], [5.401, 10.396, 12.003], [8.851, 3.266, 6.655], [6.562, 3.226, 9.231], [2.586, 9.704, 1.781], [10.488, 6.324, 8.46], [1.708, 10.231, 11.336], [11.815, 3.279, 9.971], [4.52, 6.311, 0.993]]}}, "structure_relaxed_by_dft": {"cubic_cell_side_angstrom": 12.931, "positions_angstrom": {"As": [[7.359, 10.694, 0.082], [2.475, 2.441, 12.915], [6.841, 5.258, 3.096], [9.197, 8.441, 1.552], [5.416, 10.51, 9.733], [10.387, 3.596, 11.995], [7.117, 2.899, 5.228], [2.291, 12.662, 4.868], [0.481, 1.464, 7.126], [12.512, 6.032, 8.154], [7.941, 10.205, 4.139], [12.194, 9.655, 8.127], [8.697, 5.192, 11.031], [0.4, 3.145, 2.245], [5.48, 3.282, 7.991], [4.395, 7.08, 6.327], [5.329, 6.232, 11.979], [8.648, 10.087, 9.405], [11.168, 0.682, 0.522], [4.99, 10.262, 5.555], [4.873, 4.17, 1.924], [11.229, 11.801, 3.439], [9.681, 6.023, 1.241], [10.4, 2.288, 5.388], [0.48, 10.903, 1.296], [3.872, 0.899, 10.166], [2.912, 8.816, 12.836], [5.341, 2.493, 11.429], [10.455, 8.301, 6.847], [2.555, 6.139, 3.946], [7.28, 12.199, 9.351], [10.681, 5.738, 4.49], [3.95, 4.502, 10.832], [0.034, 9.559, 12.107], [1.586, 12.06, 7.26], [4.847, 12.349, 6.963]], "S": [[0.864, 3.99, 0.172], [6.345, 5.025, 5.288], [9.129, 10.64, 11.553], [8.108, 3.345, 3.189], [3.695, 9.153, 7.001], [2.433, 5.919, 6.196], [4.369, 0.647, 5.133], [0.222, 10.57, 6.267], [3.36, 4.011, 3.541], [11.26, 0.883, 6.973], [7.123, 8.501, 0.604], [1.076, 1.628, 4.931], [7.107, 4.931, 12.631], [10.187, 6.648, 12.039], [9.765, 11.214, 5.061], [12.889, 5.012, 10.174], [12.063, 9.799, 2.74], [11.933, 4.029, 5.375], [11.666, 6.035, 2.416], [7.082, 9.541, 6.123], [3.505, 2.265, 8.353], [9.563, 1.492, 11.984], [8.62, 8.11, 3.709], [0.96, 7.642, 12.798], [9.742, 12.312, 1.755], [1.861, 1.132, 11.151], [4.436, 7.429, 4.055], [5.006, 5.236, 8.984], [7.035, 12.786, 7.161], [6.846, 8.748, 9.591], [11.213, 2.327, 2.065], [11.962, 7.404, 5.377], [1.632, 1.281, 1.729], [0.61, 7.977, 8.819], [5.358, 10.973, 11.949], [8.833, 3.229, 6.697], [6.747, 2.495, 9.7], [2.51, 10.067, 1.777], [10.339, 6.684, 8.399], [2.042, 10.245, 11.284], [11.626, 3.391, 10.052], [4.244, 6.163, 1.019]]}}, "run_times": ["a learned potential's quench at 0.5 K/ps in LAMMPS, 4 melts to a run, 4 runs (400 atoms): 5,099 to 9,292 s each on 4 vCPUs (AMD EPYC, Intel Xeon).", "a learned potential's quench of 6 small cells in LAMMPS (78 atoms): 336 s on 4 vCPUs (AMD EPYC).", "r²SCAN-D3 relaxation, 6 runs (78 to 79 atoms): 107 to 542 s each on 16 vCPUs (AMD EPYC).", "r²SCAN-D3 single point, 6 runs (78 to 79 atoms): 10 to 16 s each on 16 vCPUs (AMD EPYC).", "HSE06 single point, 6 runs (78 to 79 atoms): 18 to 38 s each on 16 vCPUs (AMD EPYC, Intel Xeon)."]}